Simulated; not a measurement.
{"material": "Pm-3n Nb₃Pt(100) on Pnma NaMgF₃(101)", "family": "metals on semiconductors and insulators", "design": {"substrate": "NaMgF3", "film": "Nb3Pt", "fit": 1}, "method": "One abrupt interface between two stoichiometric slabs in vacuum, at 0 K, with the film strained to the substrate. Indices are on the axes of each space group's standard setting. Each crystal was relaxed beforehand in r²SCAN+rVV10 in VASP. The learned potential PET-MAD ranked its faces and endings, and with D3 chose the arrangement, and but for magnetic metals and some other magnets set the film's thinning and inner displacements and each slab's far face, which DFT holds as they are. r²SCAN+rVV10 in our DFT code (PAW, 480 eV, dipole correction) relaxed up to 6 Å on each side of the interface, and the same atoms of each slab alone, for up to three pairs of endings. The values are those of the pair with the highest work of separation less the cost of its two cuts, which is the potential's less what the bare slabs gain in DFT. Band edges are those of the unstrained bulk crystals in HSE06, plus any spin–orbit shift from r²SCAN in VASP, lined up by the atoms' potentials in each slab's middle, and followed to the interface along any field there.", "check_against_measurements": {"summary": "The barriers were compared with published measurements on 249 pairs, whatever face was measured and with a pair's two barriers related by its measured gap, and were 0.45 eV off for electrons and 0.53 for holes (root mean square), with the largest misses on wide gaps. Their differences between two substrates under one metal beat predicting none, though for electrons only narrowly without the gaps of over 5 eV, but those between two metals on one substrate didn't: they were 0.44 eV off against 0.38, though 70% of those measured at 0.2 eV or more had the right sign. The works were compared with those of 62 pairs, mostly from liquid drops on ceramics or glass and then raised by 28% (the median by which the solid metals' calculated surface energies exceed their liquids' measured surface tensions), and were 0.76 J/m² too high on average, most of all on nitrides, SiC and diamond, and their differences were worse than predicting none (1.04 against 0.54 J/m²). The dipole is unchecked. Where two metals' barriers were calculated to differ by 0.65 eV or more, the measured difference was typically a third of that, so a ranking of metals is the calculation's, and may not hold in real contacts. The 25 electron barriers that were calculated at 0.6 eV or less, with 1.5 eV or more for holes, were 0.5 eV too low on average. About a fifth of the library was added after this comparison: most of its magnets, ordered alloys and semimetals, every crystal of over 24 atoms, and those with Pr, Nd or a noble gas. Eleven electron barriers with those metals, seven of them Cr's, were then 0.77 eV off, or 0.43 without Cr on BN, which was 2.2 eV too low. Three more were stopped unfinished.", "properties": {"electron barrier": {"bar": "missed, with an error in a change of substrate of 0.63 eV, against a bar of 0.40 and 1.31 for predicting no change", "least_change_taken_as_resolved": "0.65 eV"}, "hole barrier": {"bar": "missed, with an error in a change of substrate of 0.80 eV, against a bar of 0.40 and 1.71 for predicting no change", "least_change_taken_as_resolved": "0.8 eV"}}, "failed": {"a barrier's change between two metals on one substrate": "an error of 0.44 eV, against a bar of 0.40 and 0.38 for predicting no change", "work of separation": "an error in a change of 1.04 J/m², against a bar of 0.45 and 0.54 for predicting no change"}}, "known_limit": "Against measurements of liquid metals on crystals with a gap, this method's works of separation did worse than predicting no change. They are those of ideal, clean faces, and can be many times the measured ones, above all on diamond, SiC and nitrides.", "warnings": ["Nothing tests how far the two crystals would react in time, or whether this interface could be grown. Other faces, endings or oxygen contents can give very different values."], "substrate": {"formula": "NaMgF3", "space_group": "Pnma", "lattice_lengths_A": [5.442, 7.553, 5.269], "face": "(101)", "cells_in_the_ending": 1, "outer_planes_before_relaxing": "F₄, Mg₄F at 0.5 Å, F₃ at 0.9 Å, Na₂F₄ at 2.3 Å", "on_the_relaxed_bare_face": "each element's outermost atom lies at a depth of 0.0 Å for F, 0.6 Å for Mg and 2.1 Å for Na", "hse06_gap_eV": 9.61, "r2scan_rvv10_gap_without_spin_orbit_coupling_eV": 8.16, "spin_orbit_coupling_included": false, "bare_ionisation_energy_eV": 9.74, "bare_electron_affinity_eV": 0.13}, "film": {"formula": "Nb3Pt", "space_group": "Pm-3n", "lattice_lengths_A": [5.159, 5.159, 5.159], "face": "(100)", "cells_in_the_ending": 1, "outer_planes_before_relaxing": "Nb₂Pt, Nb at 1.3 Å, Nb₂Pt at 2.6 Å", "on_the_relaxed_bare_face": "each element's outermost atom lies at a depth of 0.0 Å for Nb and 0.1 Å for Pt", "note": "The lattice lengths are the unstrained crystal's, and the bare levels the strained film's.", "bare_work_function_eV": 4.36}, "fit": "2 cells of Nb₃Pt(100) on 1 of NaMgF₃(101), with [01-1] along [010], in 57.2 Å² and 140 atoms; the film is strained by +3.8% and +3.5% in the plane and −2.3% along its normal", "values": {"electron_barrier_eV": 2.95, "hole_barrier_eV": 6.66, "work_of_separation_J_per_m2": 1.4, "shortest_distance_across_A": 2.15, "interface_dipole_eV": 1.28}, "standard_errors": {}, "definitions": {"electron_barrier_eV": "The substrate's conduction edge less the Fermi level.", "hole_barrier_eV": "The Fermi level less the substrate's valence edge.", "work_of_separation_J_per_m2": "The energy to part the interface into two relaxed slabs, with the film still strained.", "shortest_distance_across_A": "The shortest distance between an atom of the substrate and one of the film.", "interface_dipole_eV": "How far joining raises the film's levels against the substrate's, from where a common vacuum level puts them."}, "search": ["the learned potential PET-MAD, with D3's dispersion, relaxed 32 placings of 4 pairs of endings, and has a work of separation of 1.52 J/m² for this one", "NaMgF₃ ends, before relaxing and in one cell of its face, in F₄, Mg₄F at 0.5 Å, F₃ at 0.9 Å, Na₂F₄ at 2.3 Å", "Nb₃Pt ends, before relaxing and in one cell of its face, in Nb₂Pt, Nb at 1.3 Å, Nb₂Pt at 2.6 Å"], "other_endings": ["in the same DFT with NaMgF₃ ending in Na₂F₄, Na₂ at 0.5 Å, F₄ at 1.8 Å, Mg₄F at 2.2 Å, which ranks 0.31 J/m² behind: electron barrier 2.02 eV, hole barrier 7.59 eV, dipole +3.05 eV and work of separation 1.10 J/m², with a bare ionisation energy of 8.89 eV for NaMgF₃ and Nb–F nearest across (its joined cell's furthest atom, of F, moved 0.93 Å)", "in the same DFT with Nb₃Pt ending in Nb, Nb₂Pt at 1.3 Å, Nb at 2.6 Å, which ranks 0.37 J/m² behind: electron barrier 2.52 eV, hole barrier 7.09 eV, dipole +1.25 eV and work of separation 1.16 J/m², with a bare work function of 3.90 eV for Nb₃Pt and Nb–F nearest across (its joined cell's furthest atom, of Nb, moved 0.34 Å)"], "bonding": "shortest distance across 2.15 Å (Nb–F, the film's atom first); contacts within 1.17 times their covalent radii and 0.7 Å of both atoms' shortest: Nb–F 7.0 per nm² at 2.15–2.23 Å, Pt–Mg 3.5 per nm² at 2.95 Å", "structure": {"cell_A": [[7.553, 0.0, 0.0], [0.0, 7.575, 0.0], [0.0, 0.0, 44.8]], "symbols": "Na Na F F F F Na Na F F F F Mg Mg Mg Mg F F F F Na Na F F F F Na Na F F F F Mg Mg Mg Mg F F F F Na Na F F F F Na Na F F F F Mg Mg Mg Mg F F F F Na Na F F F F Na Na F F F F Mg Mg Mg Mg F F F F Na Na F F F F Na Na F F F F Mg Mg Mg Mg F F F F Nb Nb Nb Pt Nb Nb Nb Pt Nb Nb Nb Pt Nb Nb Nb Pt Nb Nb Nb Pt Nb Nb Nb Pt Nb Nb Nb Pt Nb Nb Nb Pt Nb Nb Nb Pt Nb Nb Nb Pt", "substrate_atoms": 100, "positions_from_the_learned_potential_A": [[1.89, 5.06, 7.03], [1.88, 0.77, 7.12], [4.1, 3.56, 7.1], [7.22, 3.55, 7.1], [3.42, 6.7, 7.08], [0.35, 6.7, 7.08], [5.66, 1.81, 7.32], [5.67, 5.25, 7.33], [5.66, 7.38, 8.45], [3.4, 1.41, 8.63], [0.37, 1.41, 8.63], [1.89, 3.78, 8.81], [7.52, 7.08, 8.98], [0.0, 3.31, 9.01], [3.77, 3.31, 9.01], [3.81, 7.09, 8.98], [5.66, 2.84, 9.31], [4.18, 5.21, 9.37], [7.14, 5.2, 9.37], [1.89, 6.85, 9.43], [1.89, 1.3, 10.66], [1.89, 5.01, 10.78], [4.15, 7.51, 10.89], [7.17, 7.51, 10.89], [3.39, 2.99, 10.93], [0.38, 2.99, 10.93], [5.66, 5.51, 11.07], [5.66, 1.62, 11.19], [5.66, 3.65, 12.33], [3.4, 5.31, 12.44], [0.38, 5.31, 12.44], [1.89, 0.11, 12.57], [0.0, 3.42, 12.81], [0.0, 7.21, 12.81], [3.78, 7.21, 12.81], [3.78, 3.42, 12.81], [5.66, 6.73, 13.06], [4.16, 1.53, 13.19], [7.17, 1.53, 13.19], [1.89, 3.19, 13.3], [1.89, 5.21, 14.45], [1.89, 1.32, 14.55], [4.16, 3.85, 14.69], [7.17, 3.85, 14.69], [3.4, 6.9, 14.72], [0.38, 6.9, 14.72], [5.66, 1.85, 14.86], [5.66, 5.54, 14.97], [5.66, 7.56, 16.11], [3.4, 1.65, 16.23], [0.38, 1.65, 16.23], [1.89, 4.02, 16.35], [0.0, 7.33, 16.6], [0.0, 3.54, 16.6], [3.78, 3.54, 16.6], [3.78, 7.33, 16.6], [5.66, 3.06, 16.84], [4.16, 5.44, 16.97], [7.17, 5.44, 16.97], [1.89, 7.1, 17.09], [1.89, 1.55, 18.23], [1.89, 5.23, 18.34], [4.16, 0.19, 18.48], [7.17, 0.19, 18.48], [3.4, 3.23, 18.5], [0.38, 3.23, 18.5], [5.66, 5.76, 18.64], [5.66, 1.87, 18.75], [5.66, 3.92, 19.95], [3.38, 5.55, 20.05], [0.37, 5.56, 20.16], [1.89, 0.34, 20.15], [7.55, 3.64, 20.39], [0.0, 7.47, 20.39], [3.78, 7.45, 20.37], [3.76, 3.66, 20.39], [5.67, 6.99, 20.65], [4.12, 1.77, 20.76], [7.14, 1.76, 20.72], [1.88, 3.43, 20.88], [1.88, 5.52, 21.97], [1.91, 1.58, 22.11], [4.18, 4.05, 22.33], [7.12, 3.83, 22.33], [3.42, 7.1, 22.32], [0.45, 7.36, 22.36], [5.6, 2.1, 22.37], [5.68, 5.7, 22.43], [5.68, 0.26, 23.6], [3.46, 1.87, 23.73], [0.23, 1.87, 24.51], [1.86, 4.14, 23.71], [7.47, 7.48, 24.25], [0.05, 3.85, 24.22], [3.64, 3.72, 24.2], [3.85, 0.04, 24.16], [5.63, 3.45, 24.61], [4.05, 5.64, 24.61], [7.06, 5.66, 24.23], [1.91, 7.35, 24.65], [6.77, 6.53, 37.77], [3.94, 5.59, 36.61], [5.82, 3.71, 36.61], [4.88, 0.86, 36.72], [6.76, 6.55, 35.43], [3.93, 7.49, 34.2], [2.05, 5.61, 34.2], [4.88, 4.65, 34.17], [6.77, 6.55, 32.9], [3.93, 5.6, 31.66], [5.83, 3.7, 31.66], [4.88, 0.87, 31.66], [6.78, 6.54, 30.33], [3.93, 7.49, 29.19], [2.04, 5.65, 29.2], [4.88, 4.67, 29.18], [6.85, 6.5, 27.75], [3.94, 5.6, 26.77], [5.74, 3.57, 26.76], [4.95, 0.7, 26.84], [3.0, 2.74, 37.77], [0.16, 1.8, 36.61], [2.04, 7.5, 36.61], [1.1, 4.65, 36.72], [2.99, 2.76, 35.43], [0.15, 3.7, 34.2], [5.82, 1.82, 34.2], [1.1, 0.86, 34.17], [3.0, 2.76, 32.9], [0.16, 1.82, 31.66], [2.05, 7.49, 31.66], [1.1, 4.66, 31.66], [3.01, 2.75, 30.34], [0.14, 3.72, 29.18], [5.83, 1.84, 29.19], [1.1, 0.9, 29.18], [3.07, 2.7, 27.76], [0.15, 1.83, 26.76], [2.02, 7.44, 26.77], [1.22, 4.48, 26.87]], "relaxed_positions_A": [[1.89, 5.06, 7.03], [1.88, 0.77, 7.12], [4.1, 3.56, 7.1], [7.22, 3.55, 7.1], [3.42, 6.7, 7.08], [0.35, 6.7, 7.08], [5.66, 1.81, 7.32], [5.67, 5.25, 7.33], [5.66, 7.38, 8.45], [3.4, 1.41, 8.63], [0.37, 1.41, 8.63], [1.89, 3.78, 8.81], [7.52, 7.08, 8.98], [0.0, 3.31, 9.01], [3.77, 3.31, 9.01], [3.81, 7.09, 8.98], [5.66, 2.84, 9.31], [4.18, 5.21, 9.37], [7.14, 5.2, 9.37], [1.89, 6.85, 9.43], [1.89, 1.3, 10.66], [1.89, 5.01, 10.78], [4.15, 7.51, 10.89], [7.17, 7.51, 10.89], [3.39, 2.99, 10.93], [0.38, 2.99, 10.93], [5.66, 5.51, 11.07], [5.66, 1.62, 11.19], [5.66, 3.65, 12.33], [3.4, 5.31, 12.44], [0.38, 5.31, 12.44], [1.89, 0.11, 12.57], [0.0, 3.42, 12.81], [0.0, 7.21, 12.81], [3.78, 7.21, 12.81], [3.78, 3.42, 12.81], [5.66, 6.73, 13.06], [4.16, 1.53, 13.19], [7.17, 1.53, 13.19], [1.89, 3.19, 13.3], [1.89, 5.21, 14.45], [1.89, 1.32, 14.55], [4.16, 3.85, 14.69], [7.17, 3.85, 14.69], [3.4, 6.9, 14.72], [0.38, 6.9, 14.72], [5.66, 1.85, 14.86], [5.66, 5.54, 14.97], [5.66, 7.56, 16.11], [3.4, 1.65, 16.23], [0.38, 1.65, 16.23], [1.89, 4.02, 16.35], [0.0, 7.33, 16.6], [0.0, 3.54, 16.6], [3.78, 3.54, 16.6], [3.78, 7.33, 16.6], [5.66, 3.06, 16.84], [4.16, 5.44, 16.97], [7.17, 5.44, 16.97], [1.89, 7.1, 17.09], [1.89, 1.55, 18.23], [1.89, 5.23, 18.34], [4.16, 0.19, 18.48], [7.17, 0.19, 18.48], [3.4, 3.23, 18.5], [0.38, 3.23, 18.5], [5.66, 5.76, 18.64], [5.66, 1.87, 18.75], [5.66, 3.93, 19.92], [3.39, 5.56, 20.03], [0.38, 5.56, 20.14], [1.9, 0.36, 20.14], [7.54, 3.64, 20.4], [0.01, 7.48, 20.41], [3.78, 7.45, 20.4], [3.77, 3.67, 20.4], [5.68, 6.96, 20.64], [4.15, 1.77, 20.74], [7.11, 1.76, 20.69], [1.88, 3.43, 20.85], [1.87, 5.53, 22.03], [1.91, 1.63, 22.17], [4.18, 4.06, 22.31], [7.12, 3.8, 22.33], [3.44, 7.1, 22.33], [0.5, 7.41, 22.34], [5.59, 2.11, 22.41], [5.63, 5.71, 22.47], [5.7, 0.23, 23.56], [3.53, 1.86, 23.67], [0.24, 1.86, 24.52], [1.87, 4.02, 23.65], [7.48, 7.48, 24.25], [0.07, 3.87, 24.26], [3.64, 3.68, 24.23], [3.89, 0.06, 24.22], [5.63, 3.47, 24.62], [4.04, 5.63, 24.61], [7.13, 5.66, 24.11], [1.92, 7.37, 24.67], [6.75, 6.45, 37.85], [3.92, 5.51, 36.69], [5.8, 3.63, 36.69], [4.86, 0.78, 36.8], [6.74, 6.46, 35.51], [3.91, 7.41, 34.28], [2.03, 5.52, 34.29], [4.86, 4.57, 34.25], [6.75, 6.46, 32.99], [3.91, 5.52, 31.75], [5.81, 3.62, 31.75], [4.86, 0.78, 31.75], [6.75, 6.46, 30.43], [3.89, 7.4, 29.28], [2.02, 5.54, 29.28], [4.84, 4.59, 29.21], [6.77, 6.45, 27.83], [3.96, 5.61, 26.77], [5.73, 3.49, 26.8], [4.9, 0.74, 26.9], [2.98, 2.66, 37.85], [0.14, 1.72, 36.69], [2.02, 7.42, 36.69], [1.08, 4.56, 36.8], [2.97, 2.68, 35.51], [0.13, 3.62, 34.28], [5.8, 1.73, 34.29], [1.08, 0.78, 34.25], [2.98, 2.68, 32.99], [0.14, 1.73, 31.75], [2.03, 7.4, 31.75], [1.08, 4.57, 31.75], [2.97, 2.67, 30.43], [0.1, 3.62, 29.27], [5.81, 1.74, 29.28], [1.06, 0.81, 29.21], [2.99, 2.66, 27.83], [0.19, 1.83, 26.76], [2.01, 7.36, 26.82], [1.14, 4.53, 26.93]], "largest_force_eV_per_A": 0.041}, "run_times": ["structure search with the learned potential PET-MAD and D3 (140 atoms): 321 s on 16 vCPUs (AMD EPYC).", "r²SCAN+rVV10 potentials and edges of a bulk crystal in our DFT code (20 atoms): 5 s on 16 vCPUs (AMD EPYC).", "HSE06 band edges of a bulk crystal in our DFT code (20 atoms): 13 s on 16 vCPUs (AMD EPYC).", "r²SCAN+rVV10 relaxation of a slab in our DFT code, 7 runs (40 to 140 atoms): 49 to 414 s each on 16 vCPUs (AMD EPYC, Intel Xeon).", "r²SCAN+rVV10 single point of a slab in our DFT code, 7 runs (40 to 140 atoms): 40 to 409 s each on 16 vCPUs (Intel Xeon)."]}